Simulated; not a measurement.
{"formula": "Sr2ReO3N", "space_group": "Cmcm", "property": "plasma frequency and Fermi velocity", "method": {"name": "r²SCAN", "program": "The DFT code and BoltzTraP2 26.3.1", "known_error": "In our tests on 28 metals, its plasma frequencies missed the measured ones by 13% in the median and were mostly too high, most of all in the magnets Fe and FeSn, at 1.7 and 2.6 times the measured."}, "notes": ["BoltzTraP2 interpolated the bands from 1283 irreducible k-points. The sums over the Fermi surface are at 300 K, without spin–orbit coupling. The plasma frequency is Drude's, unscreened. All electrons are taken to have one mean free path λ, which isn't calculated. Correlations that make electrons heavier are left out.", "These are the figures of the magnetic order that is given, and can change much with that order.", "The remaining notes are on the crystal's structure and ground state.", "Without a U, r²SCAN can turn an insulating oxide or halide with moments into a metal."], "caution": "The crystal's structure or ground state is in some doubt; see the notes after the results.", "structure": {"cell": {"a": 12.852, "b": 5.514, "c": 5.475}, "sites": [["Sr", "8g", 0.1479, 0.234, 0.25], ["Re", "4c", 0, 0.7249, 0.25], ["O", "4a", 0, 0, 0], ["O", "8g", 0.1617, 0.757, 0.25], ["N", "4b", 0, 0.5, 0]], "relaxed_in": "r²SCAN", "starting_structure": "a guess, made by putting other elements into another crystal's structure, and relaxing or resizing it with learned potentials"}, "values": {"plasma_frequency_eV": 2.99, "rms_fermi_velocity_1e5_m_per_s": 4.16, "resistivity_times_mean_free_path_1e-16_ohm_m2": 27.8, "lowest_plasma_frequency_eV": 0.73, "highest_plasma_frequency_eV": 4.44, "resistivity_times_mean_free_path_along_best_axis_1e-16_ohm_m2": 14.4, "resistivity_times_mean_free_path_along_worst_axis_1e-16_ohm_m2": 224, "spin_polarisation_of_current_percent": -21}, "ground_state": {"method": "r²SCAN", "program": "dft", "energy_above_hull_meV_per_atom": 0, "magnetic_order": "ferromagnetic", "kind_of_order_is_decided_in_this_method": false}, "notes_on_the_results": {"notes": ["The plasma frequency is 4.44 eV along c, 2.57 along b and 0.73 along a, with a root mean square of 2.99.", "The resistivity times λ is 14.4 × 10⁻¹⁶ Ω m² along c, 29.4 along b and 224 along a, with a harmonic mean of 27.8.", "The mean plasma frequency is 1.88 eV for the majority spin and 2.33 eV for the minority spin, which add in squares. In these sums the two spins have 0.02 and 0.25 states per eV and atom, with root-mean-square velocities of 9.01 and 3.39 × 10⁵ m/s. With one relaxation time, the current's spin polarisation is 21%, in favour of the minority spin.", "The remaining notes are on the crystal's structure and ground state.", "The magnetic order is undecided, since the lowest states are too close to rank with confidence. DFT often gives a metal weak moments that the real one lacks, so this one's may not be real."]}, "run_times": {"this_property": ["r²SCAN single point with band energies, 8 runs (14 atoms, 576 k-points, spin-polarised): from 15 s (bands at 80 k-points) to 65 s (bands at 469 k-points) on 16 vCPUs, summing to 5.3 min.", "BoltzTraP2, band interpolation and Boltzmann transport, 4 runs (14 atoms, 6 bands): from 4 s (80 irreducible k-points) to 13 s (1,283 irreducible k-points) on 4 vCPUs (AMD EPYC), summing to 27 s.", "Together these used 87 vCPU-minutes."]}}